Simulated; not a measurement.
{"series": "Wet etching by water, helped by HF, with 3 further water molecules: Si–OSi(OH)₃, with OH or F on the centre", "what_changes": "the number of F groups on the centre", "about": "These values are gathered from the members' own records, and the series may have further members that aren't given here. A pair of members is compared in the methods that have both. The methods disagree on it if two put it in opposite orders, each by more than any stated margin, and it's otherwise too close to tell if one is within that margin. Signs are counted likewise. A percentage is null where the mean size is within the margin. Agreement between methods doesn't show that they're right.", "quantities": [{"quantity": "the free-energy barrier at 25 °C, in kJ/mol, as the largest rise from the separate reactants, their complex or an intermediate", "methods_and_checks": ["Each cluster is a free molecule, whose name gives the bond that breaks after a dash, or as atoms 1 and 2 of its SMILES, and one step's rate isn't a film's etch rate. The functionals' values are def2-TZVPD single points by PySCF 2.15.1, in SMD water unless another continuum is named, on B3LYP-D4's structures, which a learned potential proposed, and with B3LYP-D4's vibrations. Any CCSD(T) is Psi4 1.11's DLPNO, with MP2's correction to the basis limit and ωB97M-V's solvation. The separate reactants are the cluster alone, and the etchant with its waters, each at 1 mol/L but for water, which is pure. Every method's barrier is along the path whose top is the lowest found by ωB97M-V, though it may start from a minimum beside that path, and every method's highest free energy is on that same path, which needn't be the lowest by the other methods. These calculations missed their check against measurements. ωB97M-V's barriers are 13 kJ/mol (17%) off on average for molecules in water, and order 49 of 53 clearly different pairs rightly, but its differences are about as far off as the measured ones are large. Against films' etch rates it's 27 kJ/mol (30%) off for Si, Ge and their compounds, and 44 (54%) too low for metals' oxides. It orders only 24 of 35 clear pairs of films rightly, and wrongly makes nitride faster than silica in dilute HF, and Ge slower than Si in H₂O₂.", "Water's own path also runs in such a bath, so a barrier above water's doesn't mean that this etchant slows the step."], "members": [{"member": "Si(OH)₃–OSi(OH)₃", "note": "Associative.", "ωB97M-V": 90.3, "PBE0-D3(BJ)": 82.4, "r²SCAN-D4": 71.5, "LC-ωPBE-D3(BJ)": 87.2, "ωB97M-V in C-PCM": 98.0}, {"member": "Si(OH)₂F–OSi(OH)₃", "note": "Associative.", "ωB97M-V": 60.1, "PBE0-D3(BJ)": 58.5, "r²SCAN-D4": 49.0, "LC-ωPBE-D3(BJ)": 62.0, "ωB97M-V in C-PCM": 73.3}, {"member": "SiF₃–OSi(OH)₃", "note": "Associative. Its record lists a doubt.", "ωB97M-V": 36.6, "PBE0-D3(BJ)": 38.8, "r²SCAN-D4": 29.2, "LC-ωPBE-D3(BJ)": 39.8, "ωB97M-V in C-PCM": 54.8}], "agreement": {"margin": 4.0, "all methods": {"on_each_member's_sign": {"agree": 3, "disagree": 0}, "on_each_pair's_order": {"agree": 3, "disagree": 0}}, "PBE0-D3(BJ) against ωB97M-V": {"on_each_member's_sign": {"agree": 3, "disagree": 0}, "on_each_pair's_order": {"agree": 3, "disagree": 0}, "mean_difference": -2.43, "mean_absolute_difference_as_percent_of_the_mean_size": 6.3, "mean_absolute_difference_in_changes_between_members_as_percent_of_their_mean_size": 18.8}, "r²SCAN-D4 against ωB97M-V": {"on_each_member's_sign": {"agree": 3, "disagree": 0}, "on_each_pair's_order": {"agree": 3, "disagree": 0}, "mean_difference": -12.4, "mean_absolute_difference_as_percent_of_the_mean_size": 19.9, "mean_absolute_difference_in_changes_between_members_as_percent_of_their_mean_size": 21.2}, "LC-ωPBE-D3(BJ) against ωB97M-V": {"on_each_member's_sign": {"agree": 3, "disagree": 0}, "on_each_pair's_order": {"agree": 3, "disagree": 0}, "mean_difference": 0.667, "mean_absolute_difference_as_percent_of_the_mean_size": 4.4, "mean_absolute_difference_in_changes_between_members_as_percent_of_their_mean_size": 11.7}, "ωB97M-V in C-PCM against ωB97M-V": {"on_each_member's_sign": {"agree": 3, "disagree": 0}, "on_each_pair's_order": {"agree": 3, "disagree": 0}, "mean_difference": 13.0, "mean_absolute_difference_as_percent_of_the_mean_size": 20.9, "mean_absolute_difference_in_changes_between_members_as_percent_of_their_mean_size": 19.6}}}, {"quantity": "the path's highest free energy above the separate reactants at 25 °C, in kJ/mol", "methods_and_checks": ["Each cluster is a free molecule, whose name gives the bond that breaks after a dash, or as atoms 1 and 2 of its SMILES, and one step's rate isn't a film's etch rate. The functionals' values are def2-TZVPD single points by PySCF 2.15.1, in SMD water unless another continuum is named, on B3LYP-D4's structures, which a learned potential proposed, and with B3LYP-D4's vibrations. Any CCSD(T) is Psi4 1.11's DLPNO, with MP2's correction to the basis limit and ωB97M-V's solvation. The separate reactants are the cluster alone, and the etchant with its waters, each at 1 mol/L but for water, which is pure. Every method's barrier is along the path whose top is the lowest found by ωB97M-V, though it may start from a minimum beside that path, and every method's highest free energy is on that same path, which needn't be the lowest by the other methods. These calculations missed their check against measurements. ωB97M-V's barriers are 13 kJ/mol (17%) off on average for molecules in water, and order 49 of 53 clearly different pairs rightly, but its differences are about as far off as the measured ones are large. Against films' etch rates it's 27 kJ/mol (30%) off for Si, Ge and their compounds, and 44 (54%) too low for metals' oxides. It orders only 24 of 35 clear pairs of films rightly, and wrongly makes nitride faster than silica in dilute HF, and Ge slower than Si in H₂O₂.", "Water's own path also runs in such a bath, so a barrier above water's doesn't mean that this etchant slows the step."], "members": [{"member": "Si(OH)₃–OSi(OH)₃", "ωB97M-V": 90.3, "PBE0-D3(BJ)": 82.4, "r²SCAN-D4": 70.2, "LC-ωPBE-D3(BJ)": 87.2, "ωB97M-V in C-PCM": 98.0}, {"member": "Si(OH)₂F–OSi(OH)₃", "ωB97M-V": 60.1, "PBE0-D3(BJ)": 58.5, "r²SCAN-D4": 48.6, "LC-ωPBE-D3(BJ)": 62.0, "ωB97M-V in C-PCM": 73.3}, {"member": "SiF₃–OSi(OH)₃", "ωB97M-V": 36.6, "PBE0-D3(BJ)": 38.8, "r²SCAN-D4": 29.2, "LC-ωPBE-D3(BJ)": 39.8, "ωB97M-V in C-PCM": 54.8}], "agreement": {"margin": 4.0, "all methods": {"on_each_member's_sign": {"agree": 3, "disagree": 0}, "on_each_pair's_order": {"agree": 3, "disagree": 0}}, "PBE0-D3(BJ) against ωB97M-V": {"on_each_member's_sign": {"agree": 3, "disagree": 0}, "on_each_pair's_order": {"agree": 3, "disagree": 0}, "mean_difference": -2.43, "mean_absolute_difference_as_percent_of_the_mean_size": 6.3, "mean_absolute_difference_in_changes_between_members_as_percent_of_their_mean_size": 18.8}, "r²SCAN-D4 against ωB97M-V": {"on_each_member's_sign": {"agree": 3, "disagree": 0}, "on_each_pair's_order": {"agree": 3, "disagree": 0}, "mean_difference": -13.0, "mean_absolute_difference_as_percent_of_the_mean_size": 20.9, "mean_absolute_difference_in_changes_between_members_as_percent_of_their_mean_size": 23.6}, "LC-ωPBE-D3(BJ) against ωB97M-V": {"on_each_member's_sign": {"agree": 3, "disagree": 0}, "on_each_pair's_order": {"agree": 3, "disagree": 0}, "mean_difference": 0.667, "mean_absolute_difference_as_percent_of_the_mean_size": 4.4, "mean_absolute_difference_in_changes_between_members_as_percent_of_their_mean_size": 11.7}, "ωB97M-V in C-PCM against ωB97M-V": {"on_each_member's_sign": {"agree": 3, "disagree": 0}, "on_each_pair's_order": {"agree": 3, "disagree": 0}, "mean_difference": 13.0, "mean_absolute_difference_as_percent_of_the_mean_size": 20.9, "mean_absolute_difference_in_changes_between_members_as_percent_of_their_mean_size": 19.6}}}]}